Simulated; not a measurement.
{"formula": "GdYO3", "space_group": "Pnma", "property": "magnetic ground state among collinear orders", "method": {"name": "r²SCAN", "program": "dft", "known_error": "On compounds whose moments are Gd's in our tests, it told rightly whether a magnet has a net moment or is an antiferromagnet in 74 of 88, and gave a net moment to 14 of the 68 antiferromagnets. Its competing phases and elements may have used one too. Put on one zero, their energies agreed within 0.13 meV per atom in nine of ten, but about one magnetic run in fifty ended in another state."}, "notes": ["The moments are spins alone, and a site's is that within a sphere whose radius is about 0.4 of its atom's shortest bond.", "The gap in r²SCAN is typically 20 to 30% too narrow, by our tests."], "caution": "Some of these results are doubtful; see the notes after them.", "values": {"magnetic_order": "antiferromagnetic", "kind_of_order_is_decided_in_this_method": true, "net_moment_μB_per_formula_unit": 0.0, "site_moments_μB": {"Gd": [6.82, -6.82]}, "list_of_orders": [{"order": "the ground state's order (spins opposed in all of the Gd–Gd pairs at 4.11 Å, all at 4.32 Å and none at 5.69 Å)", "energy_meV_per_magnetic_atom": -1.3}, {"order": "spins opposed in all of the Gd–Gd pairs at 4.11 Å, half at 4.32 Å and none at 5.69 Å", "energy_meV_per_magnetic_atom": -1.3}, {"order": "spins opposed in all of the Gd–Gd pairs at 4.11 Å, none at 4.32 Å and none at 5.69 Å", "energy_meV_per_magnetic_atom": -1.2}, {"order": "spins opposed in half of the Gd–Gd pairs at 4.11 Å, all at 4.32 Å and all at 5.69 Å", "energy_meV_per_magnetic_atom": -0.8}, {"order": "parallel spins", "energy_meV_per_magnetic_atom": 0}]}, "structure": {"cell": {"a": 5.936, "b": 8.649, "c": 5.686}, "sites": [["Y", "4c", 0.0511, 0.25, 0.4764], ["Gd", "4a", 0, 0, 0], ["O", "4c", 0.4067, 0.25, 0.6604], ["O", "8d", 0.1904, 0.588, 0.6875]], "relaxed_in": "r²SCAN", "starting_structure": "a guess, made by putting other elements into a known structure and scaling its cell"}, "ground_state": {"method": "r²SCAN", "program": "dft", "energy_above_hull_meV_per_atom": 132}, "notes_on_the_results": {"notes": ["By their coarse meshes of k-points, the list's energies can be several meV off.", "Another structure of this formula, one built by analogy with a form of GdErO₃, in space group C2, lies 128 meV per atom below the crystal.", "Spins are opposed in all of the Gd–Gd pairs at 4.11 Å and in all at 4.32 Å. The spins form alternating (110) layers, 2.4 Å apart.", "This is the lowest state found from 17 collinear starts. The list's distances and energies, per Gd, are from rougher runs with fewer k-points, on the structure relaxed from parallel spins. With the full k-points, and relaxed only where that promised a gain, this state lies 1.3 meV per Gd below parallel spins. Relaxing this order promised next to no gain, so its structure is the one to which the parallel start relaxed. The list leaves out further states, from −0.8 up."]}}